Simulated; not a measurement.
{"material": "P4₂/mnm MgF₂(101) on R-3m Sr₃P₂O₈(0001)", "family": "junctions of semiconductors and insulators", "design": {"substrate": "Sr3P2O8", "film": "MgF2", "fit": 1}, "method": "One abrupt interface between two stoichiometric slabs in vacuum, at 0 K, with the film strained to the substrate. Indices are on the axes of each space group's standard setting. Each crystal was relaxed beforehand in r²SCAN+rVV10 in VASP. The learned potential PET-MAD ranked its faces and endings, and with D3 chose the arrangement, and but for magnetic metals and some other magnets set the film's thinning and inner displacements and each slab's far face, which DFT holds as they are. r²SCAN+rVV10 in our DFT code (PAW, 480 eV, dipole correction) relaxed up to 6 Å on each side of the interface, and the same atoms of each slab alone, for up to three pairs of endings. The values are those of the pair with the highest work of separation less the cost of its two cuts, which is the potential's less what the bare slabs gain in DFT. Band edges are those of the unstrained bulk crystals in HSE06, plus any spin–orbit shift from r²SCAN in VASP, lined up by the atoms' potentials in each slab's middle, and followed to the interface along any field there.", "check_against_measurements": {"summary": "The valence offsets were compared with published measurements on 103 pairs, whatever face was measured, and the conduction offsets on 40, many of them derived from measured gaps. They were 0.91 and 0.93 eV off (root mean square). Half of the valence offsets were within 0.38 eV, but 19 missed by over 1 eV, and the worst by 3.9 eV. Sorted afterwards, those with a face that is said to be made neutral by a partly filled plane, or with a warning of a field, did no better than predicting no change, and those with a gap of over 6 eV were about 1.2 eV off. The work and the dipole are unchecked. About a fifth of the library was added after this comparison: most of its magnets, ordered alloys and semimetals, every crystal of over 24 atoms, and those with Pr, Nd or a noble gas.", "properties": {"valence offset": {"bar": "missed, with a mean error in a change of 0.92 eV, against a bar of 0.35 and 1.76 for predicting no change", "least_change_taken_as_resolved": "0.95 eV"}, "conduction offset": {"bar": "missed, with a mean error in a change of 0.70 eV, against a bar of 0.35 and 1.42 for predicting no change", "least_change_taken_as_resolved": "0.95 eV"}}}, "known_limit": "Our DFT code often warns that a k-mesh, which is shifted off Γ, lacks the crystal's symmetry. For 107 bulk crystals with that warning, the HSE06 gaps were within 0.1 eV of VASP's. Its effect on the slabs is untested.", "warnings": ["Nothing tests how far the two crystals would react in time, or whether this interface could be grown. Other faces, endings or oxygen contents can give very different values."], "substrate": {"formula": "Sr3P2O8", "space_group": "R-3m", "lattice_lengths_A": [5.363, 5.363, 19.742], "face": "(0001)", "cells_in_the_ending": 1, "outer_planes_before_relaxing": "Sr, O₃ at 0.5 Å, P at 1.1 Å, SrO₂ at 2.5 Å", "on_the_relaxed_bare_face": "each element's outermost atom lies at a depth of 0.0 Å for Sr, 0.4 Å for O and 0.9 Å for P", "hse06_gap_eV": 7.53, "r2scan_rvv10_gap_without_spin_orbit_coupling_eV": 6.48, "spin_orbit_coupling_included": true, "bare_ionisation_energy_eV": 5.42, "bare_electron_affinity_eV": -2.12}, "film": {"formula": "MgF2", "space_group": "P4_2/mnm", "lattice_lengths_A": [4.586, 4.586, 3.027], "face": "(101)", "cells_in_the_ending": 1, "outer_planes_before_relaxing": "F₂, Mg₂ at 0.8 Å, F₂ at 1.5 Å, F₂ at 2.5 Å", "on_the_relaxed_bare_face": "each element's outermost atom lies at a depth of 0.0 Å for F and 0.8 Å for Mg", "note": "The lattice lengths are the unstrained crystal's, and the bare levels the strained film's.", "hse06_gap_eV": 9.63, "r2scan_rvv10_gap_without_spin_orbit_coupling_eV": 8.14, "spin_orbit_coupling_included": false, "bare_ionisation_energy_eV": 10.64, "bare_electron_affinity_eV": 1.01}, "fit": "2 cells of MgF₂(101) on 2 of Sr₃P₂O₈(0001), with [10-1] along [1-210], in 49.8 Å² and 174 atoms; the film is strained by +1.3% and −2.4% in the plane and +0.4% along its normal", "values": {"valence_offset_eV": -4.68, "conduction_offset_eV": -2.59, "work_of_separation_J_per_m2": 0.58, "shortest_distance_across_A": 2.55, "interface_dipole_eV": 0.54, "alignment": "staggered (type II), with the lower conduction edge in MgF₂ and the higher valence edge in Sr₃P₂O₈"}, "standard_errors": {}, "definitions": {"valence_offset_eV": "The film's valence edge less the substrate's.", "conduction_offset_eV": "The film's conduction edge less the substrate's.", "work_of_separation_J_per_m2": "The energy to part the interface into two relaxed slabs, with the film still strained.", "shortest_distance_across_A": "The shortest distance between an atom of the substrate and one of the film.", "interface_dipole_eV": "How far joining raises the film's levels against the substrate's, from where a common vacuum level puts them."}, "search": ["the learned potential PET-MAD, with D3's dispersion, relaxed 32 placings, and has a work of separation of 0.67 J/m² for this one", "Sr₃P₂O₈ ends, before relaxing and in one cell of its face, in Sr, O₃ at 0.5 Å, P at 1.1 Å, SrO₂ at 2.5 Å", "MgF₂ ends, before relaxing and in one cell of its face, in F₂, Mg₂ at 0.8 Å, F₂ at 1.5 Å, F₂ at 2.5 Å"], "other_endings": [], "bonding": "shortest distance across 2.55 Å (F–Sr, the film's atom first); contacts within 1.17 times their covalent radii and 0.7 Å of both atoms' shortest: F–Sr 8.0 per nm² at 2.55–2.58 Å", "structure": {"cell_A": [[5.363, 0.0, 0.0], [0.0, 9.289, 0.0], [0.0, 0.0, 53.76]], "symbols": "Sr O O O P O Sr O P O O O Sr Sr O O O P O Sr O P O O O Sr Sr O O O P O Sr O P O O O Sr Sr O O O P O Sr O P O O O Sr Sr O O O P O Sr O P O O O Sr Sr O O O P O Sr O P O O O Sr F F Mg Mg F F F F Mg Mg F F F F Mg Mg F F F F Mg Mg F F F F Mg Mg F F F F Mg Mg F F F F Mg Mg F F F F Mg Mg F F F F Mg Mg F F F F Mg Mg F F F F Mg Mg F F F F Mg Mg F F F F Mg Mg F F F F Mg Mg F F F F Mg Mg F F F F Mg Mg F F", "substrate_atoms": 78, "positions_from_the_learned_potential_A": [[0.0, 9.29, 7.2], [3.94, 2.27, 7.57], [1.43, 2.28, 7.57], [2.67, 0.1, 7.56], [2.68, 1.55, 8.1], [5.36, 9.28, 9.5], [0.0, 3.1, 9.51], [2.68, 1.54, 9.64], [5.36, 9.29, 11.04], [1.42, 3.92, 11.55], [3.94, 3.91, 11.55], [0.0, 1.46, 11.54], [2.68, 1.55, 12.07], [-0.0, 3.1, 13.62], [1.26, 0.73, 14.16], [4.11, 0.73, 14.16], [2.68, 3.19, 14.16], [2.68, 4.64, 14.69], [0.0, 3.1, 16.06], [2.68, 1.55, 16.14], [2.68, 4.64, 16.22], [0.0, 3.1, 17.58], [4.11, 2.37, 18.11], [1.26, 2.37, 18.11], [-0.0, 4.55, 18.11], [2.68, 4.64, 18.65], [2.68, 1.55, 20.2], [1.26, 3.83, 20.73], [4.1, 3.83, 20.74], [5.36, 1.65, 20.62], [0.0, 3.08, 21.21], [2.72, 1.31, 22.65], [5.36, 0.17, 22.75], [0.01, 2.93, 22.73], [2.69, 1.58, 24.17], [1.43, 0.92, 24.79], [3.93, 0.93, 24.84], [2.68, 3.07, 24.49], [0.01, 3.15, 25.06], [2.68, 4.64, 7.2], [1.26, 6.91, 7.57], [4.12, 6.93, 7.57], [5.35, 4.75, 7.56], [5.36, 6.19, 8.1], [2.68, 4.64, 9.5], [2.68, 7.75, 9.51], [5.36, 6.18, 9.64], [2.68, 4.64, 11.04], [4.1, 8.56, 11.55], [1.26, 8.56, 11.55], [2.68, 6.1, 11.54], [5.36, 6.19, 12.07], [2.68, 7.74, 13.62], [3.94, 5.37, 14.16], [1.42, 5.37, 14.16], [-0.0, 7.84, 14.16], [5.36, 9.29, 14.69], [2.68, 7.74, 16.06], [5.36, 6.19, 16.14], [5.36, 9.29, 16.22], [2.68, 7.74, 17.58], [1.42, 7.02, 18.11], [3.94, 7.02, 18.11], [2.68, 9.19, 18.11], [-0.0, 9.29, 18.65], [5.36, 6.19, 20.2], [3.95, 8.47, 20.73], [1.42, 8.48, 20.73], [2.67, 6.29, 20.62], [2.68, 7.73, 21.2], [5.35, 5.99, 22.65], [2.68, 4.84, 22.77], [2.68, 7.6, 22.73], [5.35, 6.23, 24.18], [4.08, 5.62, 24.81], [1.22, 5.53, 24.81], [0.03, 7.73, 24.5], [2.68, 7.85, 25.06], [5.27, 1.16, 46.56], [2.59, 0.61, 46.56], [1.05, 9.14, 45.78], [3.74, 1.92, 45.78], [2.11, 2.93, 45.12], [4.79, 3.49, 45.12], [3.63, 1.16, 43.98], [0.94, 0.61, 43.98], [4.71, 9.0, 43.27], [2.03, 2.07, 43.28], [0.45, 2.94, 42.51], [3.13, 3.47, 42.51], [1.97, 1.13, 41.5], [4.65, 0.64, 41.5], [3.08, 9.02, 40.73], [0.4, 2.05, 40.73], [4.2, 2.96, 39.95], [1.52, 3.46, 39.95], [0.34, 1.13, 38.96], [3.02, 0.64, 38.96], [1.46, 9.02, 38.19], [4.14, 2.05, 38.19], [2.57, 2.96, 37.41], [5.26, 3.46, 37.41], [4.08, 1.13, 36.43], [1.39, 0.64, 36.42], [5.19, 9.02, 35.65], [2.51, 2.05, 35.65], [0.94, 2.96, 34.87], [3.63, 3.46, 34.88], [2.45, 1.13, 33.89], [5.13, 0.64, 33.89], [3.56, 9.02, 33.11], [0.88, 2.05, 33.11], [4.65, 2.93, 32.32], [1.99, 3.47, 32.34], [0.82, 1.17, 31.3], [3.51, 0.6, 31.3], [1.9, 9.05, 30.54], [4.59, 2.02, 30.54], [3.01, 2.92, 29.79], [0.33, 3.47, 29.87], [4.52, 1.16, 28.64], [1.83, 0.61, 28.64], [0.21, 8.9, 27.96], [2.89, 2.15, 27.96], [1.33, 3.02, 27.28], [4.11, 3.49, 27.28], [5.27, 5.81, 46.56], [2.59, 5.26, 46.56], [1.05, 4.5, 45.78], [3.74, 6.56, 45.78], [2.11, 7.58, 45.12], [4.79, 8.13, 45.12], [3.63, 5.81, 43.98], [0.94, 5.25, 43.98], [4.71, 4.35, 43.27], [2.03, 6.71, 43.28], [0.45, 7.59, 42.51], [3.13, 8.12, 42.51], [1.97, 5.78, 41.5], [4.65, 5.28, 41.5], [3.08, 4.37, 40.73], [0.4, 6.69, 40.73], [4.2, 7.61, 39.95], [1.52, 8.1, 39.95], [0.34, 5.78, 38.96], [3.02, 5.28, 38.96], [1.46, 4.37, 38.19], [4.14, 6.69, 38.19], [2.57, 7.61, 37.41], [5.26, 8.1, 37.41], [4.08, 5.78, 36.43], [1.39, 5.28, 36.42], [5.19, 4.37, 35.65], [2.51, 6.69, 35.65], [0.94, 7.61, 34.87], [3.63, 8.1, 34.88], [2.45, 5.78, 33.89], [5.13, 5.28, 33.89], [3.56, 4.37, 33.11], [0.88, 6.69, 33.11], [4.67, 7.59, 32.34], [1.97, 8.13, 32.32], [0.84, 5.81, 31.32], [3.52, 5.25, 31.31], [1.93, 4.36, 30.6], [4.62, 6.7, 30.6], [3.01, 7.59, 29.88], [0.33, 8.13, 29.79], [4.53, 5.82, 28.78], [1.85, 5.24, 28.78], [0.22, 4.33, 28.14], [2.9, 6.74, 28.15], [1.43, 7.56, 27.28], [4.01, 8.04, 27.28]], "relaxed_positions_A": [[0.0, 9.29, 7.2], [3.94, 2.27, 7.57], [1.43, 2.28, 7.57], [2.67, 0.1, 7.56], [2.68, 1.55, 8.1], [5.36, 9.28, 9.5], [0.0, 3.1, 9.51], [2.68, 1.54, 9.64], [5.36, 9.29, 11.04], [1.42, 3.92, 11.55], [3.94, 3.91, 11.55], [0.0, 1.46, 11.54], [2.68, 1.55, 12.07], [0.0, 3.1, 13.62], [1.26, 0.73, 14.16], [4.11, 0.73, 14.16], [2.68, 3.19, 14.16], [2.68, 4.64, 14.69], [0.0, 3.1, 16.06], [2.68, 1.55, 16.14], [2.68, 4.64, 16.22], [0.0, 3.1, 17.58], [4.11, 2.37, 18.11], [1.26, 2.37, 18.11], [0.0, 4.55, 18.11], [2.68, 4.64, 18.65], [2.68, 1.55, 20.2], [1.26, 3.83, 20.75], [4.09, 3.82, 20.77], [5.37, 1.64, 20.63], [0.0, 3.08, 21.22], [2.76, 1.26, 22.73], [5.34, 0.19, 22.76], [0.02, 2.91, 22.74], [2.68, 1.59, 24.24], [1.41, 0.93, 24.85], [3.9, 0.98, 24.98], [2.66, 3.09, 24.5], [0.01, 3.18, 25.06], [2.68, 4.64, 7.2], [1.26, 6.91, 7.57], [4.12, 6.93, 7.57], [5.35, 4.75, 7.56], [5.36, 6.19, 8.1], [2.68, 4.64, 9.5], [2.68, 7.75, 9.51], [5.36, 6.18, 9.64], [2.68, 4.64, 11.04], [4.1, 8.56, 11.55], [1.26, 8.56, 11.55], [2.68, 6.1, 11.54], [5.36, 6.19, 12.07], [2.68, 7.74, 13.62], [3.94, 5.37, 14.16], [1.42, 5.37, 14.16], [0.0, 7.84, 14.16], [5.36, 9.29, 14.69], [2.68, 7.74, 16.06], [5.36, 6.19, 16.14], [5.36, 9.29, 16.22], [2.68, 7.74, 17.58], [1.42, 7.02, 18.11], [3.94, 7.02, 18.11], [2.68, 9.19, 18.11], [0.0, 9.29, 18.65], [5.36, 6.19, 20.2], [3.94, 8.48, 20.75], [1.41, 8.48, 20.76], [2.67, 6.3, 20.63], [2.68, 7.73, 21.22], [5.35, 5.97, 22.68], [2.66, 4.86, 22.78], [2.69, 7.57, 22.74], [5.34, 6.24, 24.21], [4.07, 5.63, 24.83], [1.2, 5.55, 24.85], [0.02, 7.75, 24.51], [2.67, 7.86, 25.05], [5.29, 1.16, 46.49], [2.6, 0.6, 46.49], [1.07, 9.14, 45.71], [3.75, 1.91, 45.71], [2.13, 2.93, 45.05], [4.81, 3.48, 45.05], [3.64, 1.16, 43.91], [0.96, 0.6, 43.91], [4.73, 8.99, 43.2], [2.05, 2.06, 43.2], [0.46, 2.93, 42.44], [3.15, 3.47, 42.44], [1.98, 1.13, 41.43], [4.66, 0.63, 41.43], [3.1, 9.01, 40.65], [0.42, 2.04, 40.65], [4.22, 2.96, 39.88], [1.54, 3.45, 39.88], [0.36, 1.13, 38.89], [3.04, 0.63, 38.89], [1.47, 9.01, 38.12], [4.15, 2.04, 38.12], [2.59, 2.96, 37.34], [5.27, 3.45, 37.34], [4.09, 1.13, 36.35], [1.41, 0.63, 36.35], [5.21, 9.01, 35.58], [2.53, 2.04, 35.58], [0.96, 2.96, 34.8], [3.64, 3.45, 34.8], [2.47, 1.13, 33.82], [5.14, 0.63, 33.82], [3.58, 9.01, 33.04], [0.9, 2.04, 33.04], [4.66, 2.91, 32.26], [2.0, 3.47, 32.28], [0.84, 1.17, 31.23], [3.52, 0.6, 31.23], [1.92, 9.05, 30.45], [4.6, 2.01, 30.45], [3.0, 2.89, 29.71], [0.33, 3.48, 29.82], [4.54, 1.15, 28.57], [1.85, 0.6, 28.56], [0.22, 8.91, 27.85], [2.92, 2.13, 27.83], [1.34, 3.02, 27.24], [4.12, 3.52, 27.25], [5.29, 5.8, 46.49], [2.6, 5.25, 46.49], [1.07, 4.49, 45.71], [3.75, 6.56, 45.71], [2.13, 7.57, 45.05], [4.81, 8.13, 45.05], [3.64, 5.8, 43.91], [0.96, 5.25, 43.91], [4.73, 4.35, 43.2], [2.05, 6.7, 43.2], [0.46, 7.58, 42.44], [3.15, 8.11, 42.44], [1.98, 5.77, 41.43], [4.66, 5.28, 41.43], [3.1, 4.36, 40.65], [0.42, 6.69, 40.65], [4.22, 7.6, 39.88], [1.54, 8.1, 39.88], [0.36, 5.77, 38.89], [3.04, 5.28, 38.89], [1.47, 4.36, 38.12], [4.15, 6.69, 38.12], [2.59, 7.6, 37.34], [5.27, 8.1, 37.34], [4.09, 5.77, 36.35], [1.41, 5.28, 36.35], [5.21, 4.36, 35.58], [2.53, 6.69, 35.58], [0.96, 7.6, 34.8], [3.64, 8.1, 34.8], [2.47, 5.77, 33.82], [5.14, 5.28, 33.82], [3.58, 4.36, 33.04], [0.9, 6.69, 33.04], [4.68, 7.58, 32.29], [1.98, 8.14, 32.26], [0.86, 5.8, 31.26], [3.54, 5.25, 31.26], [1.95, 4.34, 30.52], [4.64, 6.71, 30.53], [3.01, 7.57, 29.82], [0.32, 8.15, 29.72], [4.55, 5.82, 28.74], [1.87, 5.24, 28.74], [0.25, 4.34, 28.08], [2.93, 6.71, 28.09], [1.43, 7.54, 27.25], [4.02, 8.02, 27.24]], "largest_force_eV_per_A": 0.074}, "run_times": ["structure search with the learned potential PET-MAD and D3 (174 atoms): 271 s on 16 vCPUs (Intel Xeon).", "r²SCAN+rVV10 potentials and edges of a bulk crystal in our DFT code, 2 runs (6 to 13 atoms): 3 to 6 s each on 16 vCPUs (AMD EPYC).", "HSE06 band edges of a bulk crystal in our DFT code, 2 runs (6 to 13 atoms): 5 to 11 s each on 16 vCPUs (AMD EPYC, Intel Xeon).", "r²SCAN+rVV10 relaxation of a slab in our DFT code, 3 runs (78 to 174 atoms): 94 to 755 s each on 16 vCPUs (AMD EPYC).", "r²SCAN+rVV10 single point of a slab in our DFT code, 3 runs (78 to 174 atoms): 38 to 152 s each on 16 vCPUs (AMD EPYC)."]}